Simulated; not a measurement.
{"property": "local vibrational modes of a defect", "host": "4H-SiC", "formula": "SiC", "defect": "Al on a site of Si paired with an interstitial C", "symbol": "Al_Si–C_i", "charge": "+1", "space_group_of_the_host": "P6_3mc", "series": ["Local modes of an interstitial C paired with another defect, in 4H-SiC", "Local modes of Al_Si–C_i in 4H-SiC, by charge", "Local modes of Al_Si–C_i(+1) across hosts"], "method": "Every value is calculated by DFT, and not measured, in the plane-wave PAW program VASP 6.6.1, and is in the meta-GGA r²SCAN unless it's under another method's name. The cell has 96 sites, on the lattice of r²SCAN in our DFT code, with one mean-value k-point, a cutoff of 500 eV and the PAW files Al, C_GW_new and Si. Its charge has a uniform background, and its forces no correction for that. Each run began with a rough one in PBEsol, from neutral atoms, whose mismatch in charge can set off a BRMIX warning there. The form and spin that it starts from were the lowest at this charge in HSE06, in a search of many sites, shapes and spins in our DFT code, on an earlier build, in which this charge is stable for some Fermi levels. That leaves out states whose carrier spreads into the host's bands. Such a search misses a lower form in about 4% of cases. r²SCAN relaxed that start, and moved the light atom (C#1) by ±0.02 Å along three axes. The other force constants began as the perfect supercell's in r²SCAN, with guessed springs for new bonds. Those that a local mode needs were then calculated, by further moves along it, until at least 95% of it lay along calculated moves. That analysis is by our own code. To compare methods, the screened hybrid HSE06 and the GGAs PBEsol and RPBE were each set to relax the defect in that cell, and to move it there along the highest of those modes, up to three (only the highest of a degenerate set), allowing for a small change in their shape. All keep that one lattice. Each method's own would change its values. There is no dispersion term, spin–orbit coupling, temperature or zero-point expansion of the lattice.", "lab_check": "For modes of heavier atoms, r²SCAN passed a check against 45 measured lines in semiconductors, with none in an oxide. It found no mode for one. Its harmonic values of the rest were 2.0% off on average and 9% at worst, and its changes between defects in one host were 8% off, with the right sign in 269 of the 270 that were over 3%. HSE06 was about 2% off, and PBEsol and RPBE 3 to 4% too low. Over both H and heavier atoms, 45 isotope shifts were 4.6% off. Most of the measured lines were read in abstracts, reviews and tables, and no mode in a gap of the host's bands was among them.", "known_error": "In 95 defects in oxides, nitrides and other crystals with wide gaps, a cell of about twice this size changed local modes by 0.5% on average and 2.6% at most, but for one that relaxed otherwise. A 2×2×2 k-mesh changed those of about 120 defects by 0.2% on average and 3% at most. Harder PAW files at 950 eV changed 115 defects' modes by 0.5% on average and 7% at most. Moving every atom changed three defects' by at most 0.2%. A mode near a band's edge can count as local in one cell and not in another, and one can be missed if it's weakly localised, above all in a gap, or if it lies mostly on a displaced neighbour. Under 1,000 cm⁻¹ HSE06's values, which come from its forces, are now and then rough. ", "definitions": "A local mode here lies outside the perfect crystal's phonon bands (over 1% above their top, or in a gap and 2.5% clear of them), and has at least 30% of its kinetic energy on the light atoms and their neighbours. The defect's other atoms may have modes of their own, which are given apart, and only where they were calculated and lie over 2% above the bands. The point group is that of the atoms within about 3 Å of the defect, to 0.05 Å. Modes that it makes degenerate are given as one, at their mean, since the cell's shape and its k-points can split them, and can lower the point group too. Wavenumbers are harmonic unless they're called anharmonic, and are for each element's commonest isotope. Whether a mode shows in infrared absorption or Raman scattering isn't calculated. A light atom's force constants and own wavenumbers are with every other atom held, along its three principal axes, and aren't lines of a spectrum. Its quartiles are those of the wavenumbers among which its kinetic energy along that axis is shared once all atoms move. Inside the host's bands these are rough, since they rest mostly on the perfect crystal's force constants, and are no sharp lines. A small v is a vacancy.", "structure_in_r²SCAN": {"shape": "One Al lies on a 4-fold site of Si, with 5 C at 1.93 to 2.49 Å. One C lies 0.68 Å from a 4-fold site of C, with 1 C at 1.25 Å, 1 Si at 1.81 Å and 1 Al at 2.01 Å. Those two atoms are 2.01 Å apart. Of the host's other atoms, these have drawn apart: Si–C from 1.89 to 2.73 Å.", "point_group": "Cs", "atoms_Å": {"C#1": "0.000 0.000 0.000", "C#2": "-0.753 -0.420 0.910", "Si#3": "-0.319 -0.176 -1.774", "Al#4": "1.388 0.808 1.210"}, "largest_force_left_eV/Å": 0.005}, "electrons_in_r²SCAN": {"net_spin_μB": 0, "least_gap_within_one_spin_at_the_k_point_eV": 1.99, "energies_of_other_net_spins_above_it_unrelaxed_eV": {"2 μB": 2.04}}, "top_of_the_host's_phonon_bands_in_r²SCAN": "956 cm⁻¹, from the force constants of a perfect cell of 160 sites. Those lack the long-range field of the longest longitudinal optical waves, which may lie higher, or in a gap. Without that field a gap among the optical bands can also close, and a mode in it then isn't listed.", "local_modes": [{"r²SCAN_wavenumber_cm⁻¹": 1830, "degeneracy": 1, "lies": "91% above the host's phonon bands", "motion": "It mainly stretches C#2–C#1.", "shares_of_its_kinetic_energy": {"C#1": 0.5, "C#2": 0.49}, "moves_for_a_longest_of_1": {"C#1": "0.54 0.30 -0.79", "C#2": "-0.59 -0.32 0.73"}, "changes_of_bonds_with_those_moves": {"C#1–C#2": 1.99, "C#1–Si#3": -0.67}, "direction_of_C#1's_move": "38° from the c axis", "isotopes_in_r²SCAN": [{"change": "¹³C in place of ¹²C at C#1", "wavenumber_cm⁻¹": 1794, "shift_cm⁻¹": -35.7}, {"change": "¹³C in place of ¹²C at C#2", "wavenumber_cm⁻¹": 1795, "shift_cm⁻¹": -35.1}], "by_method_cm⁻¹": {"r²SCAN": 1830, "HSE06": 1899, "PBEsol": 1789, "RPBE": 1785}, "methods'_range_as_%_of_their_mean": 6.3}], "light_atoms_in_r²SCAN": [{"atom": "C#1", "neighbours_Å": {"C#2": 1.254, "Si#3": 1.811, "Al#4": 2.011}, "principal_axes": [{"axis": "-0.50 -0.28 0.82", "force_constant_eV/Å²": 79.3, "own_wavenumber_cm⁻¹": 1340, "quartiles_cm⁻¹": [400, 1830, 1830]}, {"axis": "-0.72 -0.40 -0.57", "force_constant_eV/Å²": 15.7, "own_wavenumber_cm⁻¹": 596, "quartiles_cm⁻¹": [270, 580, 770]}, {"axis": "-0.49 0.87 0.00", "force_constant_eV/Å²": 6.8, "own_wavenumber_cm⁻¹": 393, "quartiles_cm⁻¹": [350, 390, 420]}]}], "bonds_by_method_Å": {"C#1–C#2": {"r²SCAN": 1.254, "HSE06": 1.245, "PBEsol": 1.264, "RPBE": 1.265}}, "host_crystal": {"primitive_cell_Å": ["3.0779 0.0000 0.0000", "-1.5390 2.6655 0.0000", "0.0000 0.0000 10.0772"], "supercell_matrices": {"96 sites": [[4, 2, 0], [-2, 2, 0], [1, 2, 1]]}}, "run_times": ["r²SCAN relaxation, force constants and local modes, in VASP, in the small cell (97 atoms): 2,156 s on 16 vCPUs (AMD EPYC).", "HSE06 relaxation and displacements, in VASP, in the small cell (97 atoms): 746 s on 32 vCPUs (AMD EPYC).", "PBEsol relaxation and displacements, in VASP, in the small cell (97 atoms): 183 s on 16 vCPUs (AMD EPYC).", "RPBE relaxation and displacements, in VASP, in the small cell (97 atoms): 229 s on 16 vCPUs (AMD EPYC).", "r²SCAN single point at another spin, in VASP, in the small cell (97 atoms): 180 s on 16 vCPUs (AMD EPYC)."]}